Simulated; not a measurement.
{"property": "nucleation of a metal on a surface: a small cluster, flat against heaped", "metal": "Rh", "atoms": 2, "substrate": "TiN(111), with a full layer of NH in the places of the next N", "series": ["Rh clusters on TiN(111), with a full layer of NH in the places of the next N, by the number of atoms", "Clusters of 2 atoms on TiN(111), with a full layer of NH in the places of the next N, by the metal", "Clusters of 2 Rh atoms, by the substrate"], "slab": "The slab was cut from the bulk crystal, with 7 atomic layers, of which 4 are Ti. The lowest 3 are held at the bulk's places. A held layer of O covers its back. Its cell has 120 atoms. The full, ordered layer is an idealised ending.", "method": "Plane-wave PAW DFT, with a dipole correction, a 3×3 k-mesh and 0.15 eV of Gaussian smearing, from which the energies are extrapolated to none. r²SCAN+rVV10 (cutoff 570 eV) chose the structures. RPBE (510 eV) and PBEsol (510 eV) relaxed those again wherever they give a value, with no wider search. All are on r²SCAN+rVV10's lattice. In the DFT code each final energy had a search for lower electronic states with collinear spins, which doesn't try every magnetic order. There is no spin–orbit, zero-point or thermal term, and no vibrations were calculated. The free atom is in each method's lowest state, which needn't be the real atom's.", "search": "The learned potentials PET-MAD-S v1.6.0 and PET-OMat-S v1.0.0 (with D3) and a third one relaxed 406 random, grown and altered starts, some of them as deep as the lone adatom, and any that split or came within 4.3 Å of its periodic image was dropped. r²SCAN+rVV10 at 450 eV on a 2×2 k-mesh shifted off Γ began to relax 23 of their low structures, and went on with 11, of which 4 had the full settings. A potential also chose some of the relaxations' steps, but every structure here ends on DFT's own forces (at most 0.06 eV/Å, or 0.08 in the other relaxed methods).", "definitions": "A cluster is heaped if an atom sits on top of others, or stands over 1.2 Å above one and clearly further from the slab, so an upright one counts. Any other is called flat, and can be tilted, puckered or even three-dimensional. Either may be a saddle. One under which a bond of the slab has parted counts apart, as reacted. Reactions, alloying and defects weren't searched for. But for their difference, the energies are of the lower of flat and heaped, and a positive binding is a gain.", "known_errors": "This method missed our own marks against measurements. In r²SCAN+rVV10, dimers' binding on metals had a median error of 47% (0.09 eV; always guessing the measured median gives 34%), too strong in 6 of 14, with the right sign in 10 of 11 changes over 0.1 eV. Lone atoms' binding, nearly all on metals, had a median error of 26% (0.53 eV; always guessing the measured median gives 15%), too strong in 21 of 26, with the right sign in 48 of 62 changes over 0.1 eV. Whether the flat cluster of six is the lower gave the observed wetting in 50 of 59 pairs, and wrongly said 'wets' in 9 and 'does not wet' in 0, while guessing that metals alone are wetted gets 50. No nitride, silica or passivated face was among these. A search of twice the effort from another seed, on 25 random pairs of this sort, ended over 0.1 eV lower for 8 of 129 structures and as much higher for 1 (by at most 1.2 eV, or 11% of that one's binding against free atoms). It found 6 forms that the first hadn't, and missed 3. With a denser mesh (and a metal one layer thicker) or a wider sheet, the binding per atom of 12 clusters of four against free atoms moved by at most 0.09 eV (2%). Heaped less flat moved by at most 0.11 eV (10% of its mean size), but for one case whose new search missed the lowest heap, by 2.0 eV.", "doubts": ["Some of these results are doubtful; see the notes after them."], "note": "Its flat form's atoms differ in height by 0.9 Å, so that form isn't a level layer.", "energies_eV": {"heaped less flat, for the whole cluster (positive if flat is lower)": {"r²SCAN+rVV10": 0.34, "RPBE": 0.12, "PBEsol": 0.63}, "binding per atom, against lone adatoms": {"r²SCAN+rVV10": 0.13, "RPBE": 0.19, "PBEsol": -0.1}, "binding of the last atom, against a lone adatom": {"r²SCAN+rVV10": 0.26, "RPBE": 0.39, "PBEsol": -0.2}, "energy per atom over the bulk metal": {"r²SCAN+rVV10": 3.38, "RPBE": 3.12, "PBEsol": 3.14}, "binding per atom, against free atoms": {"r²SCAN+rVV10": 2.41, "RPBE": 1.86, "PBEsol": 3.54}}, "agreement_on_the_sign": {"heaped less flat, for the whole cluster (positive if flat is lower)": "all 3 methods agree", "binding per atom, against lone adatoms": "the methods disagree"}, "reacted_over_the_lowest_intact_in_r²SCAN+rVV10_eV": -2.12, "structures_in_r²SCAN+rVV10": {"surface_cell_ang": [[10.35, 0.0], [-5.17, 8.96]], "flat": {"shape": "a line", "raised_atoms": 0, "distances_between_neighbours_ang": [2.47], "each_atom's_nearest_in_the_slab_ang": ["N 2.02, N 2.02, N 2.09", "N 1.97"], "heights_over_the_clean_slab's_highest_atom_but_H_ang": [0.91, 1.79], "largest_move_of_a_slab_atom_but_H_ang": 0.26, "bader_charge_e": 0.21, "atoms'_Hirshfeld_moments_muB": [0.0, 0.0], "moment_of_the_cell_muB": 0.0, "work_function_eV": 3.16, "binding_within_the_cluster_lifted_off_and_frozen_eV": 2.2, "binding_of_that_frozen_cluster_to_the_slab_eV": 2.62, "distance_to_its_periodic_image_ang": 8.1, "atoms_from_its_middle_ang": ["Rh -1.15 -0.09 -0.44", "Rh 1.15 0.09 0.44"], "nearest_slab_atoms_ang": ["N 2.26 -0.07 -1.19", "N -0.45 1.63 -1.23", "N -0.43 -1.80 -1.23", "N -3.08 -0.10 -1.24", "H 3.09 -0.43 -0.69", "H -0.10 -2.26 -0.37", "H -0.13 2.10 -0.38", "Ti 0.52 -0.10 -2.29", "H -3.66 -0.10 -0.40", "Ti -2.16 1.43 -2.35", "Ti -2.15 -1.63 -2.35", "H 2.10 2.76 -0.36", "N -1.26 -0.10 -3.58", "H 2.14 -2.97 -0.36"]}, "heaped": {"shape": "a line", "raised_atoms": 1, "distances_between_neighbours_ang": [2.34], "each_atom's_nearest_in_the_slab_ang": ["H 2.34", "N 2.03, N 2.04, N 2.18, H 2.32, H 2.32"], "heights_over_the_clean_slab's_highest_atom_but_H_ang": [2.83, 1.06], "largest_move_of_a_slab_atom_but_H_ang": 0.19, "bader_charge_e": 0.01, "atoms'_Hirshfeld_moments_muB": [1.3, 0.3], "moment_of_the_cell_muB": 1.6, "work_function_eV": 3.65, "binding_within_the_cluster_lifted_off_and_frozen_eV": 2.38, "binding_of_that_frozen_cluster_to_the_slab_eV": 2.1, "distance_to_its_periodic_image_ang": 9.0, "atoms_from_its_middle_ang": ["Rh -0.38 0.66 0.89", "Rh 0.38 -0.66 -0.89"], "nearest_slab_atoms_ang": ["N -1.39 -0.89 -1.85", "N 1.47 0.76 -1.85", "N 1.36 -2.35 -1.86", "H -1.93 -0.80 -0.98", "H 1.66 1.27 -0.98", "H -1.13 1.96 -0.91", "H 1.62 -2.80 -0.99", "Ti -0.38 0.66 -2.96", "Ti -0.41 -2.34 -2.95", "Ti 2.23 -0.81 -2.95", "N -1.25 2.16 -1.93", "N 0.48 -0.83 -4.20"]}, "reacted": {"shape": "a line", "distances_between_neighbours_ang": [2.48], "each_atom's_nearest_in_the_slab_ang": ["N 2.00, N 2.05, N 2.12", "N 1.99, N 2.05, N 2.12"], "heights_over_the_clean_slab's_highest_atom_but_H_ang": [0.76, 0.76], "slab_bonds_parted": {"N–Ti": 1}, "largest_move_of_a_slab_atom_but_H_ang": 1.08, "bader_charge_e": 0.27, "atoms'_Hirshfeld_moments_muB": [0.0, 0.0], "moment_of_the_cell_muB": 0.0, "work_function_eV": 2.81, "distance_to_its_periodic_image_ang": 8.3, "atoms_from_its_middle_ang": ["Rh 0.00 -1.24 0.00", "Rh 0.00 1.24 0.00"], "nearest_slab_atoms_ang": ["N 1.56 0.00 0.00", "N -1.92 -1.56 -0.65", "N -1.92 1.56 -0.65", "N 0.82 -3.08 -0.65", "N 0.82 3.08 -0.65", "Ti 1.77 1.46 -1.68", "Ti 1.77 -1.46 -1.68", "Ti -1.02 0.00 -1.89", "H -2.50 -1.57 0.19", "H -2.50 1.57 0.19", "H 1.03 -3.57 0.21", "H 1.03 3.57 0.21", "Ti -0.92 -2.97 -1.75", "Ti -0.92 2.97 -1.75", "H 2.32 0.00 0.67", "N -0.08 -1.49 -3.04", "N -0.08 1.49 -3.04"]}}, "lone_adatom": {"binding_against_the_free_atom_eV": {"r²SCAN+rVV10": 2.28, "RPBE": 1.67, "PBEsol": 3.64}, "in_r²SCAN+rVV10": {"each_atom's_nearest_in_the_slab_ang": ["N 2.02, N 2.02, N 2.02"], "heights_over_the_clean_slab's_highest_atom_but_H_ang": [0.83], "largest_move_of_a_slab_atom_but_H_ang": 0.22, "bader_charge_e": 0.16, "atoms'_Hirshfeld_moments_muB": [0.2], "moment_of_the_cell_muB": 0.2, "work_function_eV": 2.7}}, "free_atom's_unpaired_electrons": {"r²SCAN+rVV10": 3.0, "RPBE": 3.0, "PBEsol": 3.0}, "bulk_metal_cohesive_energy_eV": {"r²SCAN+rVV10": 5.79, "RPBE": 4.99, "PBEsol": 6.67}, "clean_slab_in_r²SCAN+rVV10": {"work_function_eV": 2.51}, "notes_on_the_results": {"doubts": ["With 2 atoms a structure that is over 1 eV lower counts as reacted only because it stretches a bond by under 0.3 Å past our limit. So energies that use that size rest on that limit, and can jump between sizes or metals.", "With 1 and 2 Rh a reacted structure lies lower in r²SCAN+rVV10, so the intact ones that the energies use are only metastable."]}, "run_times": ["relaxations with a learned potential, and not DFT, 6 runs (121 to 122 atoms): 1 to 17 s each on one shared H100.", "search for a cluster's structures on the learned potential PET-MAD-S v1.6.0, 2 runs (121 to 122 atoms): 371 to 1,175 s each on 8 vCPUs (AMD EPYC, Intel Xeon).", "search for a cluster's structures on the learned potential PET-OMat-S v1.0.0, 2 runs (121 to 122 atoms): 422 to 966 s each on 8 vCPUs (AMD EPYC).", "r²SCAN+rVV10 points of a first look at a cluster, in the DFT code, 7 runs (121 to 122 atoms): 100 to 369 s each on 16 vCPUs (AMD EPYC, Intel Xeon).", "r²SCAN+rVV10 points of a first look at a cluster (first steps chosen on PET-MAD-S v1.6.0, corrected to them), in the DFT code, 14 runs (121 to 122 atoms): 127 to 471 s each on 16 vCPUs (AMD EPYC, Intel Xeon).", "r²SCAN+rVV10 points of a first look at a cluster (first steps chosen on PET-OMat-S v1.0.0, corrected to them), in the DFT code, 10 runs (121 to 122 atoms): 124 to 680 s each on 16 vCPUs (AMD EPYC, Intel Xeon).", "r²SCAN+rVV10 points that relax a cluster (first steps chosen on PET-MAD-S v1.6.0, corrected to them), in the DFT code, 5 runs (121 to 122 atoms): 270 to 896 s each on 16 vCPUs (AMD EPYC, Intel Xeon).", "r²SCAN+rVV10 points that relax a cluster (first steps chosen on PET-OMat-S v1.0.0, corrected to them), in the DFT code (122 atoms): 1,263 s on 16 vCPUs (Intel Xeon).", "r²SCAN+rVV10 points that relax a cluster, with the search for lower states (first steps chosen on PET-MAD-S v1.6.0, corrected to them), in the DFT code, 5 runs (121 to 122 atoms): 730 to 1,983 s each on 32 vCPUs (AMD EPYC, Intel Xeon).", "r²SCAN+rVV10 points that relax a cluster, with the search for lower states, in the DFT code (122 atoms): 897 s on 32 vCPUs (AMD EPYC).", "search for a cluster's structures at the lone adatom's depth, on the learned potential PET-MAD-S v1.6.0 (122 atoms): 59 s on 16 vCPUs (Intel Xeon).", "search for a cluster's structures at the lone adatom's depth, on the learned potential PET-OMat-S v1.0.0 (122 atoms): 76 s on 16 vCPUs (AMD EPYC).", "RPBE points that relax a cluster, with the search for lower states (first steps chosen on PET-MAD-S v1.6.0, corrected to them), in the DFT code, 2 runs (121 to 122 atoms): 248 to 992 s each on 32 vCPUs (AMD EPYC, Intel Xeon).", "PBEsol points that relax a cluster, with the search for lower states (first steps chosen on PET-MAD-S v1.6.0, corrected to them), in the DFT code, 2 runs (121 to 122 atoms): 329 to 458 s each on 32 vCPUs (AMD EPYC).", "r²SCAN+rVV10 single points of a cluster lifted off its slab, with the search for lower states, in the DFT code, 2 runs (2 atoms): 156 to 1,016 s each on 8 vCPUs (AMD EPYC, Intel Xeon).", "RPBE points that relax a cluster, with the search for lower states, in the DFT code (122 atoms): 550 s on 32 vCPUs (Intel Xeon).", "PBEsol points that relax a cluster, with the search for lower states, in the DFT code (122 atoms): 347 s on 32 vCPUs (AMD EPYC).", "r²SCAN+rVV10 relaxation of a clean slab (120 atoms): 692 s on 16 vCPUs (AMD EPYC).", "test of whether clusters break a slab's bonds, on the learned potential PET-MAD-S v1.6.0 (124 atoms): 319 s on 4 vCPUs (AMD EPYC).", "test of whether clusters break a slab's bonds, on the learned potential PET-OMat-S v1.0.0 (124 atoms): 319 s on 4 vCPUs (AMD EPYC).", "drawing of a cluster's random starts, 14 runs (121 to 126 atoms): 2 to 3 s each on 4 vCPUs (AMD EPYC).", "r²SCAN+rVV10 points that relax a cluster (first steps chosen on PET-MAD-S v1.6.0, corrected to them), in the DFT code (121 atoms): 334 s on 8 vCPUs (AMD EPYC).", "r²SCAN+rVV10 points that relax a cluster, with the search for lower states (first steps chosen on PET-OMat-S v1.0.0, corrected to them), in the DFT code (121 atoms): 624 s on 32 vCPUs (AMD EPYC).", "RPBE relaxation of a clean slab, 2 runs (120 atoms): 38 to 334 s each on 16 vCPUs (AMD EPYC).", "PBEsol relaxation of a clean slab, 2 runs (120 atoms): 32 to 488 s each on 16 vCPUs (AMD EPYC).", "r²SCAN+rVV10 single point of a clean slab, with the search for lower states, in the DFT code (120 atoms): 628 s on 16 vCPUs (AMD EPYC).", "r²SCAN+rVV10 states of a free atom in the DFT code (1 atoms): 56 s on 8 vCPUs (AMD EPYC).", "r²SCAN+rVV10 relaxation of a bulk metal in the DFT code (1 atoms): 12 s on 8 vCPUs (AMD EPYC).", "RPBE single point of a clean slab, with the search for lower states, in the DFT code (120 atoms): 284 s on 16 vCPUs (AMD EPYC).", "RPBE states of a free atom in the DFT code (1 atoms): 24 s on 8 vCPUs (AMD EPYC).", "RPBE relaxation of a bulk metal in the DFT code (1 atoms): 8 s on 8 vCPUs (AMD EPYC).", "PBEsol single point of a clean slab, with the search for lower states, in the DFT code (120 atoms): 279 s on 16 vCPUs (AMD EPYC).", "PBEsol states of a free atom in the DFT code (1 atoms): 18 s on 8 vCPUs (AMD EPYC).", "PBEsol relaxation of a bulk metal in the DFT code (1 atoms): 8 s on 8 vCPUs (AMD EPYC)."]}